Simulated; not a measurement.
{"formula": "Fr2AgBiCl6", "space_group": "Fm-3m", "property": "Bader charges", "method": {"name": "r²SCAN+rVV10, with Bader's analysis of the density", "program": "our DFT code", "known_error": "In our tests on over 100 crystals, our DFT code's and VASP's mean charges of an element differed by 0.01 e in the median, and by about 0.3 e at most, in perchlorates, where our DFT code's match a calculation with all the electrons."}, "notes": ["A Bader charge is not an oxidation state: in a salt it's usually smaller, and in an alloy it also counts how the atoms share the space.", "Our own script averages the atoms' charges, and gives any maximum of the density on a bond between two like atoms of a non-metal or metalloid to those atoms.", "The values leave out spin–orbit coupling.", "The remaining notes are on the crystal's structure and ground state.", "Nearly all the compounds of Fr from which the hull is built are copies of like elements' compounds, so a missing competing phase is likelier than usual.", "r²SCAN+rVV10 puts Cu's and Ag's filled d levels too high, so such a compound's gap is typically 1 to 2 eV too narrow, and can close.", "With spin–orbit coupling a gap in r²SCAN+rVV10 is usually too narrow, so it needn't be nearer the real one than the gap without."], "structure": {"cell": {"a": 10.763}, "sites": [["Fr", "8c", 0.25, 0.25, 0.25], ["Ag", "4a", 0, 0, 0], ["Bi", "4b", 0.5, 0.5, 0.5], ["Cl", "24e", 0.2489, 0, 0]], "relaxed_in": "r²SCAN+rVV10", "starting_structure": "a guess, made by putting other elements into another crystal's structure, with its cell estimated from like compounds, by learned potentials and a fit to DFT's volumes"}, "values": {"mean_charges_e": {"Fr": 0.89, "Ag": 0.66, "Bi": 1.71, "Cl": -0.69}, "mean_basin_volumes_Å3": {"Fr": 42.6, "Ag": 18.2, "Bi": 19.9, "Cl": 31.4}}, "ground_state": {"method": "r²SCAN+rVV10", "program": "our DFT code", "energy_above_hull_meV_per_atom": 0, "magnetic_order": "none"}, "run_times": {"this_property": ["Our DFT code, r²SCAN+rVV10 single point with Bader charges (10 atoms, 5×5×5 k-mesh): 18 s on 4 vCPUs (Intel Xeon)."]}}